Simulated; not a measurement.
{"formula": "NaSiH3", "space_group": "Pnma", "property": "Bader charges", "method": {"name": "r²SCAN, with Bader's analysis of the density", "program": "our DFT code", "known_error": "In our tests on over 100 crystals, our DFT code's and VASP's mean charges of an element differed by 0.01 e in the median, and by about 0.3 e at most, in perchlorates, where our DFT code's match a calculation with all the electrons."}, "notes": ["A Bader charge is not an oxidation state: in a salt it's usually smaller, and in an alloy it also counts how the atoms share the space.", "Our own script averages the atoms' charges, and gives any maximum of the density on a bond between two like atoms of a non-metal or metalloid to those atoms.", "The remaining notes are on the crystal's structure and ground state.", "The gap in r²SCAN is typically 20 to 30% too narrow, by our tests."], "structure": {"cell": {"a": 8.494, "b": 4.917, "c": 6.091}, "sites": [["Na", "4c", 0.1641, 0.25, 0.1678], ["Si", "4c", 0.0661, 0.25, 0.6574], ["H", "4c", 0.3971, 0.25, 0.7573], ["H", "8d", 0.1192, 0.0223, 0.816]], "relaxed_in": "r²SCAN", "starting_structure": "a guess, made by putting other elements into another crystal's structure, and relaxing or resizing it with learned potentials"}, "values": {"mean_charges_e": {"Na": 0.87, "Si": 1.36, "H": -0.75}, "mean_basin_volumes_Å3": {"Na": 9.9, "Si": 18.3, "H": 11.8}}, "ground_state": {"method": "r²SCAN", "program": "our DFT code", "energy_above_hull_meV_per_atom": 28, "magnetic_order": "none"}, "run_times": {"this_property": ["Our DFT code, r²SCAN single point with Bader charges (20 atoms, 160 k-points): 13 s on 4 vCPUs (AMD EPYC)."]}}